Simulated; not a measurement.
{"material": "amorphous As₃₄Si₁₁Se₃₅.₂Te₁₉.₈", "family": "chalcogenide glasses", "design": {"Ge": 0, "As": 34, "Sb": 0, "Si": 11, "Ga": 0, "chalcogens": {"Se": 64, "Te": 36}}, "nominal_atomic_percent": {"As": 34, "Si": 11, "Se": 35.2, "Te": 19.8}, "method": "One small cell of this glass, which a learned potential quenched from the melt. r²SCAN-D3 in the DFT code relaxed the atoms without spin, in a cell whose volume the potential had set, and HSE06 was run on the result. A gap lies between a cell's highest filled and lowest empty levels at Γ. The gap without tail states leaves about four orbitals per hundred atoms out of each band. The formation energy is from the elements' crystals, with no correction. The quench is many orders of magnitude faster than any real melt's, and the glass has no hydrogen or pores, so a deposited film may be denser or lighter. This composition may crystallise or unmix when it is really melted. In tests r²SCAN-D3 lowered the potential's resting cells by 20 to 75 meV/atom, so the potential's structures are approximate.", "check_against_measurements": "None of these values has been checked against measurements.", "atoms_in_the_cell": {"As": 28, "Se": 29, "Si": 9, "Te": 16}, "shows_crystalline_order": false, "formation_energy_ev_per_atom": -0.079, "r2scan_gap_ev": 1.133, "r2scan_gap_without_tail_states_ev": 1.682, "hse06_gap_ev": 1.575, "hse06_gap_without_tail_states_ev": 2.136, "relaxation": {"converged": true, "steps": 18, "energy_change_ev": -1.244, "largest_force_left_ev_per_angstrom": 0.037}, "structure_from_the_learned_potential": {"cubic_cell_side_angstrom": 13.802, "positions_angstrom": {"As": [[5.128, 3.558, 5.551], [4.097, 7.667, 0.846], [3.146, 12.776, 4.322], [8.055, 13.633, 10.356], [3.12, 2.185, 5.804], [1.784, 4.114, 6.727], [9.6, 0.717, 6.885], [3.819, 8.819, 11.544], [11.191, 9.269, 12.358], [10.246, 0.84, 0.574], [11.034, 12.901, 12.71], [13.478, 9.504, 9.098], [1.86, 10.089, 5.847], [9.101, 10.283, 9.158], [13.613, 9.695, 11.576], [6.852, 7.599, 9.627], [2.832, 11.86, 11.796], [10.096, 8.294, 10.407], [6.994, 1.146, 12.217], [10.464, 0.262, 10.58], [1.606, 4.576, 12.517], [7.786, 1.472, 8.495], [8.418, 12.616, 5.746], [11.779, 7.747, 8.714], [13.283, 5.942, 9.575], [3.09, 1.532, 13.278], [9.212, 5.618, 0.272], [0.52, 13.683, 1.696]], "Se": [[2.718, 10.491, 3.633], [7.576, 6.292, 12.426], [2.753, 12.18, 6.649], [5.777, 8.845, 7.806], [7.552, 6.527, 5.362], [10.202, 10.58, 3.059], [9.515, 11.065, 12.643], [8.006, 3.653, 0.97], [2.754, 13.337, 0.843], [12.56, 5.8, 1.794], [7.794, 5.48, 8.798], [9.474, 9.363, 6.934], [11.555, 13.731, 3.883], [1.113, 6.356, 4.247], [11.27, 5.852, 5.445], [11.75, 3.214, 8.083], [2.265, 4.603, 1.074], [3.36, 10.499, 9.839], [6.074, 3.08, 11.044], [3.628, 3.169, 3.711], [0.86, 2.264, 12.667], [9.808, 3.529, 11.364], [9.292, 2.612, 5.378], [1.72, 8.255, 1.066], [13.591, 11.365, 1.697], [4.677, 6.794, 3.053], [13.006, 2.991, 4.401], [1.016, 0.089, 4.066], [6.654, 9.769, 4.402]], "Si": [[11.328, 3.598, 5.851], [8.877, 2.324, 13.084], [7.407, 8.641, 6.24], [1.0, 6.286, 1.947], [12.223, 11.552, 3.506], [7.811, 4.589, 10.913], [9.531, 12.7, 3.617], [6.748, 7.641, 3.529], [12.923, 5.25, 4.002]], "Te": [[5.051, 10.133, 1.012], [13.194, 6.064, 12.212], [6.341, 0.194, 5.047], [1.431, 7.528, 8.864], [4.585, 6.547, 10.491], [8.133, 13.617, 1.731], [0.249, 12.27, 11.409], [3.708, 0.369, 10.952], [5.592, 0.214, 7.725], [3.975, 5.507, 6.899], [1.798, 2.977, 9.075], [6.119, 9.933, 12.302], [13.009, 10.509, 5.68], [11.074, 12.042, 8.97], [13.526, 1.352, 8.209], [8.463, 7.788, 1.691]]}}, "structure_relaxed_by_dft": {"cubic_cell_side_angstrom": 13.802, "positions_angstrom": {"As": [[5.281, 3.555, 6.095], [4.322, 7.588, 0.869], [3.331, 12.765, 3.94], [7.994, 13.579, 10.304], [3.103, 2.423, 6.258], [1.906, 4.569, 6.831], [9.763, 0.611, 6.889], [3.671, 8.948, 11.478], [11.108, 9.293, 12.618], [10.231, 0.893, 0.404], [10.975, 12.858, 12.652], [13.258, 9.343, 9.291], [2.082, 10.188, 5.763], [8.982, 10.14, 9.349], [13.373, 9.849, 11.705], [6.723, 7.622, 9.678], [2.607, 11.753, 11.448], [9.941, 8.241, 10.745], [6.836, 1.127, 12.133], [10.405, 0.156, 10.517], [1.41, 4.55, 12.819], [7.898, 1.395, 8.401], [8.526, 12.644, 5.627], [11.579, 7.536, 9.131], [12.986, 5.637, 9.938], [3.002, 1.509, 12.738], [8.957, 5.667, 0.068], [0.615, 13.749, 1.376]], "Se": [[2.792, 10.446, 3.482], [6.998, 6.116, 12.502], [2.857, 12.435, 6.295], [5.824, 8.864, 7.741], [7.574, 6.488, 5.382], [10.472, 10.536, 3.151], [9.413, 11.073, 12.781], [8.149, 3.652, 1.141], [2.827, 13.401, 0.426], [12.521, 6.372, 2.098], [7.63, 5.491, 8.839], [9.512, 9.199, 7.146], [11.761, 13.734, 3.73], [1.289, 6.434, 4.375], [11.393, 5.892, 5.725], [11.847, 2.974, 8.098], [1.8, 4.327, 1.417], [3.146, 10.333, 9.551], [5.89, 2.916, 10.851], [4.086, 2.871, 4.125], [0.719, 2.231, 12.51], [9.568, 3.605, 11.415], [9.449, 2.635, 5.473], [1.91, 8.075, 0.93], [13.668, 11.417, 1.408], [4.747, 6.739, 3.108], [13.127, 3.21, 4.341], [1.234, 0.174, 3.685], [6.899, 9.743, 4.325]], "Si": [[11.485, 3.585, 5.889], [8.662, 2.321, 13.117], [7.491, 8.625, 6.248], [1.024, 6.348, 2.096], [12.51, 11.575, 3.384], [7.518, 4.538, 10.92], [9.739, 12.67, 3.578], [6.829, 7.58, 3.503], [12.999, 5.495, 4.177]], "Te": [[5.02, 10.128, 1.006], [12.846, 5.68, 12.574], [6.557, 0.323, 4.825], [1.134, 7.297, 9.32], [4.39, 6.671, 10.378], [8.259, 13.578, 1.7], [0.095, 12.373, 11.16], [3.442, 0.189, 10.433], [5.78, 0.088, 7.448], [4.159, 5.852, 6.696], [1.97, 3.628, 9.289], [5.974, 10.024, 12.229], [13.26, 10.372, 5.472], [10.912, 11.905, 8.947], [0.206, 1.701, 8.365], [8.586, 7.689, 1.704]]}}, "run_times": ["a learned potential's quench at 0.5 K/ps in LAMMPS, 4 melts to a run, 4 runs (399 to 400 atoms): 5,263 to 6,091 s each on 4 vCPUs (AMD EPYC).", "a learned potential's quench of 6 small cells in LAMMPS (82 atoms): 236 s on 4 vCPUs (AMD EPYC).", "r²SCAN-D3 relaxation, 6 runs (82 to 83 atoms): 113 to 264 s each on 16 vCPUs (AMD EPYC, Intel Xeon).", "r²SCAN-D3 single point, 6 runs (82 to 83 atoms): 13 to 36 s each on 16 vCPUs (AMD EPYC, Intel Xeon).", "HSE06 single point, 6 runs (82 to 83 atoms): 33 to 57 s each on 16 vCPUs (AMD EPYC, Intel Xeon)."]}